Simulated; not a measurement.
{"material": "I4/m Ga₂Te₅(100) on R-3m TlSbTe₂(0001)", "family": "junctions of semiconductors and insulators", "design": {"substrate": "TlSbTe2", "film": "Ga2Te5", "fit": 1}, "method": "One abrupt interface between two stoichiometric slabs in vacuum, at 0 K, with the film strained to the substrate. Indices are on the axes of each space group's standard setting. Each crystal was relaxed beforehand in r²SCAN+rVV10 in VASP. The learned potential PET-MAD ranked its faces and endings, and with D3 chose the arrangement, and but for magnetic metals and some other magnets set the film's thinning and inner displacements and each slab's far face, which DFT holds as they are. r²SCAN+rVV10 in our DFT code (PAW, 480 eV, dipole correction) relaxed up to 6 Å on each side of the interface, and the same atoms of each slab alone, for up to three pairs of endings. The values are those of the pair with the highest work of separation less the cost of its two cuts, which is the potential's less what the bare slabs gain in DFT. Band edges are those of the unstrained bulk crystals in HSE06, plus any spin–orbit shift, lined up by the atoms' potentials in each slab's middle, and followed to the interface along any field there. The spin–orbit shifts of TlSbTe₂ and Ga₂Te₅ are HSE06's own, on that build. They're how far the whole zone's edges move, against the mean potential, when the coupling is turned on.", "check_against_measurements": {"summary": "The valence offsets were compared with published measurements on 103 pairs, whatever face was measured, and the conduction offsets on 40, many of them derived from measured gaps. They were 0.91 and 0.93 eV off (root mean square). Half of the valence offsets were within 0.38 eV, but 19 missed by over 1 eV, and the worst by 3.9 eV. Sorted afterwards, those with a face that is said to be made neutral by a partly filled plane, or with a warning of a field, did no better than predicting no change, and those with a gap of over 6 eV were about 1.2 eV off. The work and the dipole are unchecked. About a fifth of the library was added after this comparison: most of its magnets, ordered alloys and semimetals, every crystal of over 24 atoms, and those with Pr, Nd or a noble gas.", "properties": {"valence offset": {"bar": "missed, with a mean error in a change of 0.92 eV, against a bar of 0.35 and 1.76 for predicting no change", "least_change_taken_as_resolved": "0.95 eV"}, "conduction offset": {"bar": "missed, with a mean error in a change of 0.70 eV, against a bar of 0.35 and 1.42 for predicting no change", "least_change_taken_as_resolved": "0.95 eV"}}}, "known_limit": "Our DFT code often warns that a k-mesh, which is shifted off Γ, lacks the crystal's symmetry. For 107 bulk crystals with that warning, the HSE06 gaps were within 0.1 eV of VASP's. Its effect on the slabs is untested.", "warnings": ["Nothing tests how far the two crystals would react in time, or whether this interface could be grown. Other faces, endings or oxygen contents can give very different values."], "caution": "Some of these results are doubtful; see the notes after them.", "substrate": {"formula": "TlSbTe2", "space_group": "R-3m", "lattice_lengths_A": [4.449, 4.449, 23.265], "face": "(0001)", "cells_in_the_ending": 2, "outer_planes_before_relaxing": "Tl, Te₂ at 2.2 Å", "on_the_relaxed_bare_face": "each element's outermost atom lies at a depth of 0.0 Å for Tl, 1.9 Å for Te and 3.5 Å for Sb", "hse06_gap_eV": null, "r2scan_rvv10_gap_without_spin_orbit_coupling_eV": 0.17, "spin_orbit_coupling_included": true, "bare_ionisation_energy_eV": null, "bare_electron_affinity_eV": null}, "film": {"formula": "Ga2Te5", "space_group": "I4/m", "lattice_lengths_A": [8.016, 8.016, 6.861], "face": "(100)", "cells_in_the_ending": 1, "outer_planes_before_relaxing": "Te₂, Ga₂Te at 1.5 Å, Te₂ at 2.9 Å", "on_the_relaxed_bare_face": "each element's outermost atom lies at a depth of 0.0 Å for Te and 1.4 Å for Ga", "note": "The lattice lengths are the unstrained crystal's, and the bare levels the strained film's.", "hse06_gap_eV": 1.44, "r2scan_rvv10_gap_without_spin_orbit_coupling_eV": 1.18, "spin_orbit_coupling_included": true, "bare_ionisation_energy_eV": 5.84, "bare_electron_affinity_eV": 4.4}, "fit": "2 cells of Ga₂Te₅(100) on 6 of TlSbTe₂(0001), with [010] along [1-100], in 102.8 Å² and 156 atoms; the film is strained by −2.8% and −3.9% in the plane and +1.6% along its normal", "values": {"valence_offset_eV": null, "conduction_offset_eV": null, "work_of_separation_J_per_m2": 0.36, "shortest_distance_across_A": 3.24, "interface_dipole_eV": 0.62, "alignment": null}, "standard_errors": {"valence_offset_eV": null, "conduction_offset_eV": null, "interface_dipole_eV": 0.2}, "definitions": {"valence_offset_eV": "The film's valence edge less the substrate's.", "conduction_offset_eV": "The film's conduction edge less the substrate's.", "work_of_separation_J_per_m2": "The energy to part the interface into two relaxed slabs, with the film still strained.", "shortest_distance_across_A": "The shortest distance between an atom of the substrate and one of the film.", "interface_dipole_eV": "How far joining raises the film's levels against the substrate's, from where a common vacuum level puts them.", "standard_errors": "Rough allowances for tied endings, a field in a slab, charge in r²SCAN's bands or a semimetal's gap on the k-mesh. They aren't statistical, and leave out the method's own error."}, "search": ["the learned potential PET-MAD, with D3's dispersion, relaxed 32 placings, and has a work of separation of 0.41 J/m² for this one", "TlSbTe₂(0001) is made neutral by a partly filled outer plane, and ends, before relaxing and in 2 cells of its face, in Tl, Te₂ at 2.2 Å", "Ga₂Te₅ ends, before relaxing and in one cell of its face, in Te₂, Ga₂Te at 1.5 Å, Te₂ at 2.9 Å"], "other_endings": [], "bonding": "shortest distance across 3.24 Å (Te–Tl, the film's atom first); contacts within 1.17 times their covalent radii and 0.7 Å of both atoms' shortest: Te–Tl 1.0 per nm² at 3.24 Å", "structure": {"cell_A": [[-6.673, -3.853, 0.0], [6.673, -11.558, 0.0], [0.0, 0.0, 60.48]], "symbols": "Tl Te Te Sb Sb Te Te Tl Tl Te Te Sb Sb Te Te Tl Tl Te Te Sb Sb Te Te Tl Tl Te Te Sb Sb Te Te Tl Tl Te Te Sb Sb Te Te Tl Tl Te Te Sb Sb Te Te Tl Tl Te Te Sb Sb Te Te Tl Tl Te Te Sb Sb Te Te Tl Tl Te Te Sb Sb Te Te Tl Te Te Ga Ga Te Te Te Te Te Ga Ga Te Te Te Te Te Ga Ga Te Te Te Te Te Ga Ga Te Te Te Te Te Ga Ga Te Te Te Te Te Ga Ga Te Te Te Te Te Ga Ga Te Te Te Te Te Ga Ga Te Te Te Te Te Ga Ga Te Te Te Te Te Ga Ga Te Te Te Te Te Ga Ga Te Te Te Te Te Ga Ga Te Te Te", "substrate_atoms": 72, "positions_from_the_learned_potential_A": [[0.03, -7.7, 6.52], [-2.24, -8.99, 8.43], [0.02, -5.13, 8.48], [2.17, -6.46, 10.36], [-2.25, -6.43, 10.04], [0.0, -7.71, 11.95], [-4.45, -7.71, 11.95], [0.0, -5.14, 14.11], [-2.22, -8.99, 14.11], [-2.22, -6.42, 16.27], [2.22, -6.42, 16.27], [-4.45, -7.71, 17.99], [0.0, -7.71, 17.99], [0.0, -5.14, 19.7], [-2.22, -8.99, 19.7], [2.22, -6.42, 21.87], [-2.22, -6.42, 21.87], [0.07, -7.67, 23.87], [-4.46, -7.65, 23.94], [-2.28, -9.02, 25.54], [-0.03, -5.08, 25.71], [2.35, -6.34, 27.34], [-2.18, -6.44, 27.38], [-2.23, -8.99, 29.42], [-2.2, -3.85, 6.52], [-4.46, -5.14, 8.43], [-2.21, -1.28, 8.48], [-0.05, -2.6, 10.36], [2.2, -14.14, 10.04], [-2.22, -3.85, 11.95], [-6.67, -3.85, 11.95], [-2.22, -1.28, 14.11], [-4.45, -5.14, 14.11], [-4.45, -2.57, 16.27], [0.0, -2.57, 16.27], [-6.67, -3.85, 17.99], [-2.22, -3.85, 17.99], [-2.22, -1.28, 19.7], [-4.45, -5.14, 19.7], [0.0, -2.57, 21.87], [-4.45, -2.57, 21.87], [-2.26, -3.9, 23.98], [-6.67, -3.85, 24.02], [-4.5, -5.08, 25.81], [4.41, -12.86, 25.88], [-0.1, -2.57, 27.45], [2.23, -14.12, 27.58], [-1.78, -4.66, 30.13], [2.25, -11.55, 6.52], [-0.01, -12.85, 8.43], [2.24, -8.98, 8.48], [4.4, -10.31, 10.36], [-0.03, -10.29, 10.04], [2.22, -11.56, 11.95], [-2.22, -11.56, 11.95], [2.22, -8.99, 14.11], [0.0, -12.84, 14.11], [0.0, -10.27, 16.27], [4.45, -10.27, 16.27], [-2.22, -11.56, 17.99], [2.22, -11.56, 17.99], [2.22, -8.99, 19.7], [0.0, -12.84, 19.7], [4.45, -10.27, 21.87], [0.0, -10.27, 21.87], [2.16, -11.56, 23.98], [-2.18, -11.6, 23.94], [0.02, -12.92, 25.81], [2.26, -9.04, 25.72], [4.38, -10.36, 27.46], [0.0, -10.22, 27.38], [1.75, -10.78, 30.12], [-1.65, -4.81, 53.96], [0.84, -14.93, 53.92], [-3.75, -4.03, 52.58], [-2.04, -7.01, 52.57], [0.51, -3.55, 52.23], [0.15, -7.62, 51.17], [-3.86, -6.07, 50.86], [0.07, -15.36, 50.02], [-0.71, -4.26, 49.84], [1.48, -4.92, 48.46], [-0.17, -2.03, 48.48], [2.32, -14.07, 48.47], [-4.74, -6.59, 47.07], [-2.12, -1.24, 46.91], [-1.57, -4.74, 45.95], [1.04, -14.8, 45.81], [-3.53, -3.96, 44.39], [-1.84, -6.84, 44.41], [0.66, -3.47, 44.39], [-3.07, -1.77, 43.0], [-3.79, -6.06, 42.84], [0.1, -15.34, 41.88], [-0.62, -4.21, 41.73], [1.48, -4.92, 40.32], [-0.17, -2.03, 40.34], [2.32, -14.07, 40.32], [-4.74, -6.59, 38.92], [-2.12, -1.24, 38.77], [-1.57, -4.74, 37.81], [1.04, -14.8, 37.66], [-3.53, -3.96, 36.25], [-1.84, -6.84, 36.26], [0.66, -3.47, 36.25], [3.68, -13.28, 34.86], [-3.75, -6.03, 34.68], [0.22, -15.28, 33.82], [-0.54, -4.14, 33.49], [1.66, -4.78, 32.18], [0.07, -1.92, 32.18], [2.52, -13.95, 32.38], [-4.63, -6.55, 30.67], [-1.94, -1.12, 30.66], [1.69, -10.59, 53.96], [-2.5, -9.15, 53.92], [-0.41, -9.81, 52.58], [1.3, -12.79, 52.57], [3.85, -9.33, 52.23], [3.48, -13.39, 51.17], [-0.52, -11.85, 50.86], [-3.27, -9.58, 50.02], [2.63, -10.04, 49.84], [4.81, -10.7, 48.46], [3.17, -7.81, 48.48], [-1.01, -8.29, 48.47], [-1.4, -12.37, 47.07], [1.22, -7.02, 46.91], [1.76, -10.52, 45.95], [-2.29, -9.02, 45.81], [-0.19, -9.74, 44.39], [1.5, -12.62, 44.41], [3.99, -9.25, 44.39], [0.26, -7.55, 43.0], [-0.45, -11.84, 42.84], [-3.24, -9.56, 41.88], [2.71, -9.99, 41.73], [4.81, -10.7, 40.32], [3.17, -7.81, 40.34], [-1.01, -8.29, 40.32], [-1.4, -12.37, 38.92], [1.22, -7.02, 38.77], [1.76, -10.52, 37.81], [-2.29, -9.02, 37.66], [-0.19, -9.74, 36.25], [1.5, -12.62, 36.26], [3.99, -9.25, 36.25], [0.36, -7.5, 34.92], [-0.41, -11.8, 34.67], [-3.19, -9.54, 33.85], [2.81, -9.94, 33.49], [5.04, -10.53, 32.18], [3.37, -7.72, 32.18], [-0.87, -8.2, 32.44], [-1.32, -12.29, 30.66], [1.26, -6.97, 30.71]], "relaxed_positions_A": [[0.03, -7.7, 6.52], [-2.24, -8.99, 8.43], [0.02, -5.13, 8.48], [2.17, -6.46, 10.36], [-2.25, -6.43, 10.04], [0.0, -7.71, 11.95], [-4.45, -7.71, 11.95], [0.0, -5.14, 14.11], [-2.22, -8.99, 14.11], [-2.22, -6.42, 16.27], [2.22, -6.42, 16.27], [-4.45, -7.71, 17.99], [0.0, -7.71, 17.99], [0.0, -5.14, 19.7], [-2.22, -8.99, 19.7], [2.22, -6.42, 21.87], [-2.22, -6.42, 21.87], [0.06, -7.67, 23.96], [-4.46, -7.64, 24.03], [-2.27, -9.02, 25.56], [-0.02, -5.07, 25.74], [2.36, -6.34, 27.42], [-2.18, -6.48, 27.44], [-2.21, -8.98, 29.4], [-2.2, -3.85, 6.52], [-4.46, -5.14, 8.43], [-2.21, -1.28, 8.48], [-0.05, -2.6, 10.36], [2.2, -14.14, 10.04], [-2.22, -3.85, 11.95], [-6.67, -3.85, 11.95], [-2.22, -1.28, 14.11], [-4.45, -5.14, 14.11], [-4.45, -2.57, 16.27], [0.0, -2.57, 16.27], [-6.67, -3.85, 17.99], [-2.22, -3.85, 17.99], [-2.22, -1.28, 19.7], [-4.45, -5.14, 19.7], [0.0, -2.57, 21.87], [-4.45, -2.57, 21.87], [-2.23, -3.89, 24.07], [-6.65, -3.84, 24.13], [-4.49, -5.07, 25.86], [4.4, -12.87, 25.94], [-0.08, -2.58, 27.5], [2.22, -14.13, 27.65], [-1.54, -4.54, 29.83], [2.25, -11.55, 6.52], [-0.01, -12.85, 8.43], [2.24, -8.98, 8.48], [4.4, -10.31, 10.36], [-0.03, -10.29, 10.04], [2.22, -11.56, 11.95], [-2.22, -11.56, 11.95], [2.22, -8.99, 14.11], [0.0, -12.84, 14.11], [0.0, -10.27, 16.27], [4.45, -10.27, 16.27], [-2.22, -11.56, 17.99], [2.22, -11.56, 17.99], [2.22, -8.99, 19.7], [0.0, -12.84, 19.7], [4.45, -10.27, 21.87], [0.0, -10.27, 21.87], [2.19, -11.55, 24.07], [-2.18, -11.6, 24.03], [0.04, -12.91, 25.86], [2.27, -9.03, 25.74], [4.4, -10.33, 27.5], [-0.02, -10.2, 27.44], [1.97, -10.62, 29.83], [-1.68, -4.82, 53.91], [0.81, -14.94, 53.88], [-3.77, -4.05, 52.54], [-2.06, -7.02, 52.53], [0.49, -3.56, 52.19], [0.12, -7.63, 51.13], [-3.88, -6.08, 50.82], [0.04, -15.37, 49.98], [-0.74, -4.27, 49.8], [1.45, -4.93, 48.42], [-0.2, -2.04, 48.44], [2.3, -14.08, 48.42], [-4.77, -6.6, 47.03], [-2.15, -1.25, 46.87], [-1.6, -4.75, 45.91], [1.02, -14.81, 45.77], [-3.55, -3.97, 44.35], [-1.86, -6.86, 44.37], [0.63, -3.48, 44.35], [-3.1, -1.78, 42.96], [-3.81, -6.07, 42.8], [0.07, -15.35, 41.84], [-0.65, -4.22, 41.69], [1.45, -4.93, 40.28], [-0.2, -2.04, 40.29], [2.3, -14.08, 40.28], [-4.77, -6.6, 38.88], [-2.15, -1.25, 38.72], [-1.6, -4.75, 37.77], [1.02, -14.81, 37.62], [-3.55, -3.97, 36.21], [-1.86, -6.86, 36.22], [0.63, -3.48, 36.21], [3.65, -13.3, 34.83], [-3.79, -6.05, 34.65], [0.15, -15.32, 33.79], [-0.58, -4.18, 33.51], [1.62, -4.81, 32.17], [0.02, -1.97, 32.15], [2.49, -13.97, 32.37], [-4.61, -6.56, 30.74], [-2.04, -1.17, 30.67], [1.66, -10.6, 53.91], [-2.52, -9.16, 53.88], [-0.44, -9.82, 52.54], [1.27, -12.8, 52.53], [3.82, -9.34, 52.19], [3.46, -13.41, 51.13], [-0.55, -11.86, 50.82], [-3.29, -9.59, 49.98], [2.6, -10.05, 49.8], [4.79, -10.71, 48.42], [3.14, -7.82, 48.44], [-1.04, -8.3, 48.42], [-1.43, -12.38, 47.03], [1.19, -7.03, 46.87], [1.74, -10.53, 45.91], [-2.32, -9.04, 45.77], [-0.22, -9.75, 44.35], [1.47, -12.63, 44.37], [3.97, -9.26, 44.35], [0.24, -7.56, 42.96], [-0.48, -11.85, 42.8], [-3.27, -9.57, 41.84], [2.69, -10.0, 41.69], [4.79, -10.71, 40.28], [3.14, -7.82, 40.29], [-1.04, -8.3, 40.28], [-1.43, -12.38, 38.88], [1.19, -7.03, 38.72], [1.74, -10.53, 37.77], [-2.32, -9.04, 37.62], [-0.22, -9.75, 36.21], [1.47, -12.63, 36.22], [3.97, -9.26, 36.21], [0.3, -7.53, 34.88], [-0.45, -11.83, 34.65], [-3.23, -9.57, 33.83], [2.76, -9.97, 33.51], [4.97, -10.55, 32.15], [3.31, -7.75, 32.17], [-0.97, -8.26, 32.31], [-1.31, -12.27, 30.74], [1.19, -7.02, 30.71]], "largest_force_eV_per_A": 0.029}, "notes_on_the_results": {"warnings": ["TlSbTe₂'s bare levels, and so the dipole, are those of its partly filled plane, and may be far from a real surface's. So may the line-up, where the crystals hardly bond.", "Over the whole zone, and with spin–orbit coupling, HSE06 leaves TlSbTe₂ next to no gap, so it has no band edges to line up.", "The joined cell has rearranged, moving an atom of Tl in TlSbTe₂ by 2.6 Å, and another search could end elsewhere.", "The comparison with measurements had no search of the whole zone, and took every spin–orbit shift from r²SCAN, so it doesn't test how the edges of Ga₂Te₅ are found here."], "why_null": "Values of hse06_gap_eV, bare_ionisation_energy_eV, bare_electron_affinity_eV, valence_offset_eV, conduction_offset_eV and alignment that aren't known to be sound are left out."}, "run_times": ["structure search with the learned potential PET-MAD and D3 (156 atoms): 200 s on 16 vCPUs (AMD EPYC).", "r²SCAN+rVV10 potentials and edges of a bulk crystal in our DFT code, 2 runs (4 to 7 atoms): 5 to 7 s each on 16 vCPUs (Intel Xeon).", "HSE06 band edges of a bulk crystal in our DFT code, 2 runs (4 to 7 atoms): 8 s each on 16 vCPUs (AMD EPYC, Intel Xeon).", "r²SCAN+rVV10 relaxation of a slab in our DFT code, 3 runs (72 to 156 atoms): 93 to 1,343 s each on 16 vCPUs (Intel Xeon).", "r²SCAN+rVV10 single point of a slab in our DFT code, 3 runs (72 to 156 atoms): 110 to 731 s each on 16 vCPUs (Intel Xeon).", "HSE06 band edges of TlSbTe₂, at listed points and over the zone, in our DFT code (4 atoms): 15 s on 16 vCPUs (AMD EPYC).", "HSE06 band edges of TlSbTe₂ over the zone, without and with spin–orbit coupling, each started from r²SCAN, in our DFT code (4 atoms): 161 s on 16 vCPUs (Intel Xeon).", "HSE06 band edges of Ga₂Te₅, at listed points and over the zone, in our DFT code (7 atoms): 18 s on 16 vCPUs (Intel Xeon).", "HSE06 band edges of Ga₂Te₅ over the zone, without and with spin–orbit coupling, each started from r²SCAN, in our DFT code (7 atoms): 91 s on 16 vCPUs (Intel Xeon)."]}